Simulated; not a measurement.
{"formula": "Sc2Pt3Si5", "space_group": "Ibam", "property": "plasma frequency and Fermi velocity", "method": {"name": "r²SCAN", "program": "The DFT code and BoltzTraP2 26.3.1", "known_error": "In our tests on 28 metals, its plasma frequencies missed the measured ones by 13% in the median and were mostly too high, most of all in the magnets Fe and FeSn, at 1.7 and 2.6 times the measured."}, "notes": ["BoltzTraP2 interpolated the bands from 2178 irreducible k-points. The sums over the Fermi surface are at 300 K, without spin–orbit coupling. The plasma frequency is Drude's, unscreened. All electrons are taken to have one mean free path λ, which isn't calculated. Correlations that make electrons heavier are left out."], "values": {"plasma_frequency_eV": 2.55, "rms_fermi_velocity_1e5_m_per_s": 4.03, "resistivity_times_mean_free_path_1e-16_ohm_m2": 33.0, "lowest_plasma_frequency_eV": 1.8, "highest_plasma_frequency_eV": 2.99, "resistivity_times_mean_free_path_along_best_axis_1e-16_ohm_m2": 25.5, "resistivity_times_mean_free_path_along_worst_axis_1e-16_ohm_m2": 58.5}, "structure": {"cell": {"a": 9.988, "b": 10.94, "c": 5.929}, "sites": [["Sc", "8j", 0.2234, 0.3688, 0], ["Pt", "4a", 0, 0, 0.25], ["Pt", "8j", 0.118, 0.6373, 0], ["Si", "4b", 0.5, 0, 0.25], ["Si", "8g", 0, 0.2299, 0.25], ["Si", "8j", 0.1522, 0.1119, 0]], "relaxed_in": "r²SCAN", "starting_structure": "a guess, made by putting other elements into a known structure and scaling its cell"}, "ground_state": {"method": "r²SCAN", "program": "dft", "energy_above_hull_meV_per_atom": 36, "magnetic_order": "none"}, "notes_on_the_results": {"notes": ["The plasma frequency is 2.99 eV along c, 2.70 along b and 1.80 along a, with a root mean square of 2.55. On their own k-mesh, these sums have 0.25 states per eV and atom at the Fermi level.", "The resistivity times λ is 25.5 × 10⁻¹⁶ Ω m² along c, 28.9 along b and 58.5 along a, with a harmonic mean of 33.0."]}, "run_times": {"this_property": ["r²SCAN single point with band energies, 10 runs (20 atoms, 144 k-points): from 14 s (bands at 120 k-points) to 1.9 min (bands at 1,089 k-points) on 16 vCPUs, summing to 11 min.", "BoltzTraP2, band interpolation and Boltzmann transport, 5 runs (20 atoms, 4 bands): from 3 s (51 irreducible k-points) to 31 s (2,178 irreducible k-points) on 4 vCPUs (AMD EPYC), summing to 45 s.", "Together these used 3.0 vCPU-hours."]}}